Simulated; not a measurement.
{"material": "Fm-3m Au(111) on Fm-3m PbSe(111)", "family": "metals on semiconductors and insulators", "design": {"substrate": "PbSe", "film": "Au", "fit": 1}, "method": "One abrupt interface between two stoichiometric slabs in vacuum, at 0 K, with the film strained to the substrate. Indices are on the axes of each space group's standard setting. Each crystal was relaxed beforehand in r²SCAN+rVV10 in VASP. The learned potential PET-MAD ranked its faces and endings, and with D3 chose the arrangement, and but for magnetic metals and some other magnets set the film's thinning and inner displacements and each slab's far face, which DFT holds as they are. r²SCAN+rVV10 in our DFT code (PAW, 480 eV, dipole correction) relaxed up to 6 Å on each side of the interface, and the same atoms of each slab alone, for up to three pairs of endings. The values are those of the pair with the highest work of separation less the cost of its two cuts, which is the potential's less what the bare slabs gain in DFT. Band edges are those of the unstrained bulk crystals in HSE06, plus any spin–orbit shift, lined up by the atoms' potentials in each slab's middle, and followed to the interface along any field there. The spin–orbit shifts of PbSe are HSE06's own, on that build. They're how far the whole zone's edges move, against the mean potential, when the coupling is turned on.", "check_against_measurements": {"summary": "The barriers were compared with published measurements on 249 pairs, whatever face was measured and with a pair's two barriers related by its measured gap, and were 0.45 eV off for electrons and 0.53 for holes (root mean square), with the largest misses on wide gaps. Their differences between two substrates under one metal beat predicting none, though for electrons only narrowly without the gaps of over 5 eV, but those between two metals on one substrate didn't: they were 0.44 eV off against 0.38, though 70% of those measured at 0.2 eV or more had the right sign. The works were compared with those of 62 pairs, mostly from liquid drops on ceramics or glass and then raised by 28% (the median by which the solid metals' calculated surface energies exceed their liquids' measured surface tensions), and were 0.76 J/m² too high on average, most of all on nitrides, SiC and diamond, and their differences were worse than predicting none (1.04 against 0.54 J/m²). The dipole is unchecked. Where two metals' barriers were calculated to differ by 0.65 eV or more, the measured difference was typically a third of that, so a ranking of metals is the calculation's, and may not hold in real contacts. The 25 electron barriers that were calculated at 0.6 eV or less, with 1.5 eV or more for holes, were 0.5 eV too low on average. About a fifth of the library was added after this comparison: most of its magnets, ordered alloys and semimetals, every crystal of over 24 atoms, and those with Pr, Nd or a noble gas. Eleven electron barriers with those metals, seven of them Cr's, were then 0.77 eV off, or 0.43 without Cr on BN, which was 2.2 eV too low. Three more were stopped unfinished.", "properties": {"electron barrier": {"bar": "missed, with an error in a change of substrate of 0.63 eV, against a bar of 0.40 and 1.31 for predicting no change", "least_change_taken_as_resolved": "0.65 eV"}, "hole barrier": {"bar": "missed, with an error in a change of substrate of 0.80 eV, against a bar of 0.40 and 1.71 for predicting no change", "least_change_taken_as_resolved": "0.8 eV"}}, "failed": {"a barrier's change between two metals on one substrate": "an error of 0.44 eV, against a bar of 0.40 and 0.38 for predicting no change", "work of separation": "an error in a change of 1.04 J/m², against a bar of 0.45 and 0.54 for predicting no change"}}, "known_limit": "Against measurements of liquid metals on crystals with a gap, this method's works of separation did worse than predicting no change. They are those of ideal, clean faces, and can be many times the measured ones, above all on diamond, SiC and nitrides. Our DFT code often warns that a k-mesh, which is shifted off Γ, lacks the crystal's symmetry. For 107 bulk crystals with that warning, the HSE06 gaps were within 0.1 eV of VASP's. Its effect on the slabs is untested.", "warnings": ["Nothing tests how far the two crystals would react in time, or whether this interface could be grown. Other faces, endings or oxygen contents can give very different values."], "caution": "Some of these results are doubtful; see the notes after them.", "substrate": {"formula": "PbSe", "space_group": "Fm-3m", "lattice_lengths_A": [6.145, 6.145, 6.145], "face": "(111)", "cells_in_the_ending": 2, "outer_planes_before_relaxing": "Pb, Se₂ at 1.8 Å", "on_the_relaxed_bare_face": "each element's outermost atom lies at a depth of 0.0 Å for Pb and 1.3 Å for Se", "hse06_gap_eV": 0.15, "r2scan_rvv10_gap_without_spin_orbit_coupling_eV": 0.57, "spin_orbit_coupling_included": true, "bare_ionisation_energy_eV": 4.08, "bare_electron_affinity_eV": 3.93}, "film": {"formula": "Au", "space_group": "Fm-3m", "lattice_lengths_A": [4.112, 4.112, 4.112], "face": "(111)", "cells_in_the_ending": 1, "outer_planes_before_relaxing": "Au, Au at 2.4 Å", "note": "The lattice lengths are the unstrained crystal's, and the bare levels the strained film's.", "bare_work_function_eV": 5.18}, "fit": "9 cells of Au(111) on 4 of PbSe(111), with [1-10] along [10-1], in 65.4 Å² and 101 atoms; the film is strained by −0.4% and −0.4% in the plane and +0.5% along its normal", "values": {"electron_barrier_eV": 0.18, "hole_barrier_eV": -0.02, "work_of_separation_J_per_m2": 0.64, "shortest_distance_across_A": 2.86, "interface_dipole_eV": 1.07}, "standard_errors": {"electron_barrier_eV": 0.2, "hole_barrier_eV": 0.2, "interface_dipole_eV": 0.2}, "definitions": {"electron_barrier_eV": "The substrate's conduction edge less the Fermi level.", "hole_barrier_eV": "The Fermi level less the substrate's valence edge.", "work_of_separation_J_per_m2": "The energy to part the interface into two relaxed slabs, with the film still strained.", "shortest_distance_across_A": "The shortest distance between an atom of the substrate and one of the film.", "interface_dipole_eV": "How far joining raises the film's levels against the substrate's, from where a common vacuum level puts them.", "standard_errors": "Rough allowances for tied endings, a field in a slab, charge in r²SCAN's bands or a semimetal's gap on the k-mesh. They aren't statistical, and leave out the method's own error."}, "search": ["the learned potential PET-MAD, with D3's dispersion, relaxed 32 placings, and has a work of separation of 0.66 J/m² for this one", "PbSe(111) is made neutral by a partly filled outer plane, and ends, before relaxing and in 2 cells of its face, in Pb, Se₂ at 1.8 Å"], "other_endings": [], "bonding": "shortest distance across 2.86 Å (Au–Pb, the film's atom first); contacts within 1.17 times their covalent radii and 0.7 Å of both atoms' shortest: Au–Pb 7.6 per nm² at 2.86–3.26 Å", "structure": {"cell_A": [[-8.69, 0.0, 0.0], [4.345, -7.526, 0.0], [0.0, 0.0, 50.4]], "symbols": "Pb Se Se Pb Pb Se Se Pb Pb Se Se Pb Pb Se Se Pb Pb Se Se Pb Pb Se Se Pb Pb Se Se Pb Pb Se Se Pb Pb Se Se Pb Pb Se Se Pb Pb Se Se Pb Pb Se Se Pb Pb Se Se Pb Pb Se Se Pb Au Au Au Au Au Au Au Au Au Au Au Au Au Au Au Au Au Au Au Au Au Au Au Au Au Au Au Au Au Au Au Au Au Au Au Au Au Au Au Au Au Au Au Au Au", "substrate_atoms": 56, "positions_from_the_learned_potential_A": [[-0.1, -5.08, 7.04], [-2.11, -6.23, 8.53], [-0.09, -2.56, 8.42], [2.16, -3.78, 10.35], [-2.23, -3.79, 10.21], [0.05, -4.98, 12.11], [-4.4, -5.05, 12.04], [-2.17, -6.27, 13.85], [-0.0, -2.51, 13.85], [2.17, -3.76, 15.62], [-2.17, -3.76, 15.62], [-0.0, -5.02, 17.4], [-4.35, -5.02, 17.4], [-2.17, -6.27, 19.17], [-0.0, -2.51, 19.17], [2.17, -3.76, 20.95], [-2.17, -3.76, 20.95], [-0.0, -5.02, 22.72], [-4.35, -5.02, 22.72], [-2.17, -6.27, 24.49], [-0.0, -2.51, 24.49], [-6.49, -3.75, 26.19], [-2.21, -3.78, 26.16], [0.06, -4.99, 28.09], [-4.38, -5.04, 28.04], [-2.16, -6.28, 29.71], [-0.02, -2.52, 29.73], [-2.16, -3.77, 31.18], [-2.28, -1.32, 7.04], [-4.28, -2.46, 8.53], [2.08, -6.32, 8.42], [-0.01, -0.01, 10.35], [-4.4, -0.03, 10.21], [-2.12, -1.22, 12.11], [-6.57, -1.28, 12.04], [-4.35, -2.51, 13.85], [2.17, -6.27, 13.85], [-0.0, -0.0, 15.62], [-4.35, -0.0, 15.62], [-2.17, -1.25, 17.4], [-6.52, -1.25, 17.4], [-4.35, -2.51, 19.17], [2.17, -6.27, 19.17], [-0.0, -0.0, 20.95], [-4.35, -0.0, 20.95], [-2.17, -1.25, 22.72], [-6.52, -1.25, 22.72], [-4.35, -2.51, 24.49], [2.17, -6.27, 24.49], [-4.32, -7.51, 26.21], [-4.38, -0.02, 26.16], [-2.12, -1.22, 28.11], [-6.57, -1.29, 28.06], [-4.34, -2.48, 29.77], [2.18, -6.26, 29.72], [0.08, -7.45, 31.21], [-2.76, -7.03, 43.36], [-5.66, -0.35, 40.92], [-1.31, -6.2, 38.53], [-2.77, -7.04, 36.15], [-5.72, -0.38, 33.73], [3.03, -7.03, 43.36], [0.14, -0.35, 40.92], [-4.21, -6.2, 38.53], [3.03, -7.03, 36.14], [0.14, -0.34, 33.66], [0.14, -7.03, 43.36], [-2.76, -0.35, 40.92], [1.58, -6.2, 38.53], [0.13, -7.04, 36.13], [-2.71, -0.36, 33.72], [-4.21, -4.53, 43.36], [-2.76, -5.37, 40.92], [-2.76, -3.69, 38.53], [-4.21, -4.53, 36.13], [-2.79, -5.4, 33.69], [1.59, -4.53, 43.36], [3.03, -5.37, 40.92], [-5.66, -3.69, 38.53], [1.59, -4.53, 36.13], [3.03, -5.37, 33.64], [-1.31, -4.53, 43.36], [0.14, -5.37, 40.92], [0.13, -3.69, 38.53], [-1.32, -4.53, 36.14], [0.15, -5.35, 33.68], [-5.66, -2.02, 43.36], [-4.21, -2.86, 40.92], [-4.21, -1.18, 38.53], [-5.66, -2.03, 36.14], [-4.24, -2.87, 33.68], [0.14, -2.02, 43.36], [1.58, -2.86, 40.92], [-7.11, -1.18, 38.53], [0.15, -2.02, 36.15], [1.59, -2.87, 33.66], [-2.76, -2.02, 43.36], [-1.31, -2.86, 40.92], [-1.31, -1.18, 38.53], [-2.77, -2.02, 36.14], [-1.26, -2.82, 33.76]], "relaxed_positions_A": [[-0.1, -5.08, 7.04], [-2.11, -6.23, 8.53], [-0.09, -2.56, 8.42], [2.16, -3.78, 10.35], [-2.23, -3.79, 10.21], [0.05, -4.98, 12.11], [-4.4, -5.05, 12.04], [-2.17, -6.27, 13.85], [0.0, -2.51, 13.85], [2.17, -3.76, 15.62], [-2.17, -3.76, 15.62], [0.0, -5.02, 17.4], [-4.35, -5.02, 17.4], [-2.17, -6.27, 19.17], [0.0, -2.51, 19.17], [2.17, -3.76, 20.95], [-2.17, -3.76, 20.95], [0.0, -5.02, 22.72], [-4.35, -5.02, 22.72], [-2.17, -6.27, 24.49], [0.0, -2.51, 24.49], [-6.51, -3.76, 26.26], [-2.19, -3.78, 26.25], [0.09, -4.98, 28.13], [-4.34, -5.0, 27.98], [-2.19, -6.3, 29.78], [0.03, -2.51, 29.8], [-2.1, -3.77, 31.14], [-2.28, -1.32, 7.04], [-4.28, -2.46, 8.53], [2.08, -6.32, 8.42], [-0.01, -0.01, 10.35], [-4.4, -0.03, 10.21], [-2.12, -1.22, 12.11], [-6.57, -1.28, 12.04], [-4.35, -2.51, 13.85], [2.17, -6.27, 13.85], [0.0, 0.0, 15.62], [-4.35, 0.0, 15.62], [-2.17, -1.25, 17.4], [-6.52, -1.25, 17.4], [-4.35, -2.51, 19.17], [2.17, -6.27, 19.17], [0.0, 0.0, 20.95], [-4.35, 0.0, 20.95], [-2.17, -1.25, 22.72], [-6.52, -1.25, 22.72], [-4.35, -2.51, 24.49], [2.17, -6.27, 24.49], [-4.33, -7.52, 26.28], [-4.36, -0.02, 26.24], [-2.09, -1.21, 28.16], [-6.52, -1.25, 27.98], [-4.36, -2.52, 29.87], [2.22, -6.25, 29.82], [0.09, -7.46, 31.16], [-2.68, -7.08, 43.24], [-5.58, -0.39, 40.8], [-1.24, -6.24, 38.41], [-2.75, -7.04, 36.05], [-5.73, -0.36, 33.67], [3.11, -7.08, 43.24], [0.21, -0.39, 40.8], [-4.13, -6.24, 38.41], [3.05, -7.04, 36.05], [0.12, -0.33, 33.6], [0.22, -7.08, 43.24], [-2.68, -0.39, 40.8], [1.66, -6.24, 38.41], [0.15, -7.05, 36.06], [-2.74, -0.34, 33.68], [-4.13, -4.57, 43.24], [-2.68, -5.41, 40.8], [-2.68, -3.74, 38.41], [-4.2, -4.54, 36.04], [-2.81, -5.37, 33.65], [1.66, -4.57, 43.24], [3.11, -5.41, 40.8], [-5.58, -3.74, 38.41], [1.6, -4.54, 36.03], [3.0, -5.35, 33.58], [-1.23, -4.57, 43.24], [0.21, -5.41, 40.8], [0.21, -3.74, 38.41], [-1.3, -4.55, 36.06], [0.12, -5.35, 33.65], [-5.58, -2.06, 43.24], [-4.13, -2.9, 40.8], [-4.13, -1.23, 38.41], [-5.65, -2.03, 36.05], [-4.26, -2.85, 33.63], [0.22, -2.06, 43.24], [1.66, -2.9, 40.8], [-7.03, -1.23, 38.41], [0.16, -2.03, 36.05], [1.56, -2.86, 33.59], [-2.68, -2.06, 43.24], [-1.23, -2.9, 40.8], [-1.24, -1.23, 38.41], [-2.76, -2.03, 36.06], [-1.29, -2.81, 33.71]], "largest_force_eV_per_A": 0.013}, "notes_on_the_results": {"warnings": ["PbSe's bare levels, and so the dipole, are those of its partly filled plane, and may be far from a real surface's. So may the line-up, where the crystals hardly bond.", "Spin–orbit coupling may close or invert PbSe's gap, so its edges may be out by a few tenths of an eV.", "The Fermi level has reached r²SCAN's own valence band, whose carriers hold it back, so the barriers are less sure. The edges are read just behind the relaxed atoms.", "A negative barrier's size isn't reliable, since the edges were corrected after the charge had settled, and the k-mesh misses the band's extremum. It means that there is little or no barrier, and that the other is about the gap.", "The comparison with measurements had no search of the whole zone, and took every spin–orbit shift from r²SCAN, so it doesn't test how the edges of PbSe are found here."]}, "run_times": ["structure search with the learned potential PET-MAD and D3 (101 atoms): 212 s on 16 vCPUs (AMD EPYC).", "r²SCAN+rVV10 potentials and edges of a bulk crystal in our DFT code (2 atoms): 4 s on 16 vCPUs (AMD EPYC).", "HSE06 band edges of a bulk crystal in our DFT code (2 atoms): 6 s on 16 vCPUs (AMD EPYC).", "r²SCAN+rVV10 relaxation of a slab in our DFT code, 3 runs (45 to 101 atoms): 44 to 243 s each on 16 vCPUs (AMD EPYC, Intel Xeon).", "r²SCAN+rVV10 single point of a slab in our DFT code, 3 runs (45 to 101 atoms): 57 to 319 s each on 16 vCPUs (AMD EPYC).", "HSE06 band edges of PbSe, at listed points and over the zone, in our DFT code (2 atoms): 9 s on 16 vCPUs (Intel Xeon).", "HSE06 band edges of PbSe over the zone, without and with spin–orbit coupling, each started from r²SCAN, in our DFT code (2 atoms): 41 s on 16 vCPUs (Intel Xeon)."]}